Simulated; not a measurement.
{"title": "Diffusion of Ar through Ti₅Si₃, as an interstitial", "series": ["Ar in silicides, between the sites", "Light impurities in Ti₅Si₃, between the sites"], "method": "Plane-wave PAW DFT in VASP 6.6.1, in a neutral periodic cell of the ideal crystal, of fixed size, with no spin–orbit coupling. The supercells have no spin, though PBEsol tested the guest's main structures for a moment. The learned potentials PET-OMat-S 1.0 and PET-MAD-S 1.6 proposed structures and shaped the optimiser's steps, and give none of the values. r²SCAN relaxed them with quicker settings: a coarse 2×2×2 k-mesh, a smearing of 0.2 eV, a cutoff of 400 eV, and softer PAW datasets, some with fewer semicore shells. Those also gave the guest's force constants, by central differences with the host held still. Its final energies are single points at 500 eV, with the recommended or harder datasets, on a 5×5×4 mesh in the coarse mesh's density (Harris's energy), extrapolated from a smearing of 0.1 eV to none. For those each structure was given any symmetry that it had within 0.1 Å, and stretched to those datasets' lattice, which was relaxed at 800 eV. r²SCAN+rVV10, PBEsol and RPBE gave single points at those structures on the coarse mesh, stretched to each one's own lattice (for r²SCAN+rVV10 only to first order, by the pressure), and take r²SCAN's correction for the mesh and its force constants. Each relaxed its own gases and elements.", "search": "Between them the potentials found 9 forms and tried 53 paths. r²SCAN's runs on those that could matter numbered 15 for single points, 1 for relaxations and 4 for searches for saddles. Each new saddle that converged was followed down to its ends. Twenty random cases were searched again, harder and from another seed but with the same potentials. They gave no path that was over 0.02 eV (1%) lower. The guest may push out a host atom that stays near, but the crystal has no other defect. In a real film, grain boundaries are often much faster than the lattice.", "definitions": "A migration barrier is the highest saddle of the lowest path found on which the guest can travel without end in those directions, over its lowest form. Directions are on the conventional cell's three axes. The diffusivity is a lone interstitial's, from harmonic transition-state theory for each hop found, summed over the crystal's network of them. It counts only the guest's own vibrations, and leaves out the host's, tunnelling, recrossing, expansion, melting and changes of phase. The theory fails where a barrier is under a few kT, and an error of 0.1 eV is 0.75 decades at 400 °C. The activation energy and D₀ are those of the tangent to ln D against 1/kT. The permeability is the interstitials' steady flux times a film's thickness, with 1 bar of each named gas on one side and no guest on the other. It assumes a dilute solution, surfaces in equilibrium with the gases, and that no compound of the guest forms, so under a reactive gas it's only a coefficient, to be scaled down to the guest's real activity. A relaxation volume is the defect's swelling of the crystal at a fixed shape: the rise in the cell's pressure times its volume, over the bulk modulus for an even scaling of the perfect crystal. A free crystal's can differ much where the crystal is anisotropic or its atoms shift under pressure, and a small one even in sign. The strain energy is roughly what the even swelling would release, and hasn't been taken off.", "known_errors": "We found no sound measurement for this sort of guest and host, so these values are unchecked. In tests, a still finer mesh moved barriers by up to 0.04 eV (3%) in eight cases, harder datasets at 600 eV by up to 0.01 eV (1%) in six, and a self-consistent density by as much in five. The fine mesh's own correction can be 0.2 eV (about 10%), so the path that the coarse one chose may not be quite the lowest. The cell's size wasn't tested. Relaxation volumes come from the coarse mesh, and were up to 12% off for five interstitials, and probably about 20% for copper's vacancy, though one doubtful test gave 50%. A hop that seemed to lie well under the highest had only one single point, which can miss its top.", "host": {"name": "Ti₅Si₃", "structure": "Mn₅Si₃ type", "space_group": "P6_3/mcm (193)", "r²SCAN lattice constants, Å": [7.452, 7.452, 5.116], "r²SCAN bulk modulus, under a uniform stretch with no relaxation, GPa": 154, "supercell": "144 sites, about 13 Å or more from their images", "formation energy, eV per atom": {"r²SCAN": -0.81, "r²SCAN+rVV10": -0.82, "PBEsol": -0.83, "RPBE": -0.75}, "r²SCAN mean Bader charges, e": {"Ti": 1.12, "Si": -1.87}}, "traps": "In r²SCAN, the Si vacancy binds this guest by 0.80 eV. In r²SCAN, the Ti vacancy binds this guest by 0.89 eV. Such traps lower the effective diffusivity, but not the steady permeation by interstitials.", "values": {"migration barrier along [0 0 1], eV": {"static": {"r²SCAN": 2.21, "r²SCAN+rVV10": 2.27, "PBEsol": 2.08, "RPBE": 1.88}, "with zero-point energies": {"r²SCAN": 2.22, "r²SCAN+rVV10": 2.27, "PBEsol": 2.08, "RPBE": 1.88}}, "migration barrier in all three dimensions, eV": {"static": {"r²SCAN": 6.01, "r²SCAN+rVV10": 6.09, "PBEsol": 5.82, "RPBE": 5.45}, "with zero-point energies": {"r²SCAN": 6.01, "r²SCAN+rVV10": 6.09, "PBEsol": 5.82, "RPBE": 5.45}}, "agreement": "r²SCAN, r²SCAN+rVV10, PBEsol and RPBE put the lowest static barrier from 1.88 to 2.27 eV, a spread of 18% of r²SCAN's value.", "diffusivity in the fastest direction": {"direction, in r²SCAN at 400 °C": "along [0 0 1]", "log₁₀ D, with D in m²/s": {"100 °C": {"r²SCAN": -36.8, "r²SCAN+rVV10": -37.5, "PBEsol": -34.9, "RPBE": -32.3}, "400 °C": {"r²SCAN": -23.4, "r²SCAN+rVV10": -23.8, "PBEsol": -22.4, "RPBE": -20.9}, "800 °C": {"r²SCAN": -17.2, "r²SCAN+rVV10": -17.5, "PBEsol": -16.6, "RPBE": -15.7}}, "activation energy at 400 °C, eV": {"r²SCAN": 2.22, "r²SCAN+rVV10": 2.27, "PBEsol": 2.08, "RPBE": 1.88}, "log₁₀ D₀ at 400 °C, with D₀ in m²/s": {"r²SCAN": -6.8, "r²SCAN+rVV10": -6.8, "PBEsol": -6.8, "RPBE": -6.8}}, "diffusivity in the slowest direction": {"direction, in r²SCAN at 400 °C": "within the (0 0 1) plane", "log₁₀ D, with D in m²/s": {"100 °C": {"r²SCAN": -86.6, "r²SCAN+rVV10": -87.7, "PBEsol": -83.9, "RPBE": -79.1}, "400 °C": {"r²SCAN": -50.4, "r²SCAN+rVV10": -51.0, "PBEsol": -48.9, "RPBE": -46.2}, "800 °C": {"r²SCAN": -33.6, "r²SCAN+rVV10": -34.0, "PBEsol": -32.7, "RPBE": -31.0}}, "activation energy at 400 °C, eV": {"r²SCAN": 6.01, "r²SCAN+rVV10": 6.09, "PBEsol": 5.82, "RPBE": 5.45}, "log₁₀ D₀ at 400 °C, with D₀ in m²/s": {"r²SCAN": -5.4, "r²SCAN+rVV10": -5.4, "PBEsol": -5.4, "RPBE": -5.4}}, "log₁₀ of the permeability in the fastest direction, in atoms m⁻¹ s⁻¹": {"under Ar": {"100 °C": {"r²SCAN": -81.5, "r²SCAN+rVV10": -79.5, "PBEsol": -74.1, "RPBE": -84.0}, "400 °C": {"r²SCAN": -38.7, "r²SCAN+rVV10": -37.6, "PBEsol": -34.6, "RPBE": -40.1}, "800 °C": {"r²SCAN": -18.9, "r²SCAN+rVV10": -18.2, "PBEsol": -16.3, "RPBE": -19.7}}}}, "the lowest form, in r²SCAN": {"form": "The guest lies 2.26 Å from the nearest site, which is one of Ti.", "guest's nearest atoms' distances, Å": {"Ti": [2.47, 2.47, 2.47, 2.47, 2.47, 2.47]}, "guest's Bader charge, e": -0.43, "guest's Bader volume, Å³": 15.3, "quanta of the guest's vibrations, meV": [25, 25, 26], "relaxation volume, Å³": 13.3, "strain energy of the fixed cell, eV": 0.04, "atoms around the guest (x y z from it, Å)": "Ti 1.01 1.75 -1.42; Ti -2.02 0.00 -1.42; Ti 1.01 -1.75 -1.42; Ti -1.01 1.75 1.42; Ti 2.02 0.00 1.42; Ti -1.01 -1.75 1.42; Si -1.48 2.56 -1.32; Si 2.95 0.00 -1.32; Si -1.48 -2.56 -1.32; Si 1.48 2.56 1.32; Si -2.95 0.00 1.32; Si 1.48 -2.56 1.32"}, "the highest saddle for travel along [0 0 1], in r²SCAN": {"on a hop in which": "the guest moves 2.56 Å", "form": "The guest lies 1.86 Å from the nearest site, which is one of Ti.", "guest's nearest atoms' distances, Å": {"Ti": [2.26, 2.26, 2.26]}, "guest's Bader charge, e": -0.41, "guest's Bader volume, Å³": 16.1, "quanta of the guest's vibrations across the path, meV": [41, 42], "relaxation volume, Å³": 21.2, "strain energy of the fixed cell, eV": 0.1, "atoms around the guest (x y z from it, Å)": "Ti 1.13 1.96 0.00; Ti -2.26 0.00 0.00; Ti 1.13 -1.96 0.00; Si -1.50 2.59 0.00; Si 2.99 0.00 0.00; Si -1.50 -2.59 0.00; Ti -0.95 1.65 -2.62; Ti 1.91 0.00 -2.62; Ti -0.95 -1.65 -2.62; Ti -0.95 1.65 2.62; Ti 1.91 0.00 2.62; Ti -0.95 -1.65 2.62"}, "the highest saddle for travel in all three dimensions, in r²SCAN": {"on a hop in which": "the guest moves 4.59 Å and an atom of Si moves 3.16 Å", "form": "The guest lies 1.11 Å from the nearest site, which is one of Si. Sites with no atom of their own within 0.7 Å: Si (1.1 Å from the guest), Ti (1.6 Å from the guest). An atom of Ti (2.3 Å from the guest) lies off the sites, or shares one. An atom of Si (2.5 Å from the guest) lies off the sites, or shares one.", "guest's nearest atoms' distances, Å": {"Ti": [2.28, 2.48, 2.48, 2.61, 2.61], "Si": [2.52, 2.73]}, "guest's Bader charge, e": -0.41, "guest's Bader volume, Å³": 14.6, "quanta of the guest's vibrations, meV": [25, 30, 40], "relaxation volume, Å³": 25.3, "strain energy of the fixed cell, eV": 0.14, "atoms around the guest (x y z from it, Å)": "Ti 2.24 0.00 -0.43; Ti -0.32 2.19 1.11; Ti -0.32 -2.19 1.11; Si -2.38 0.00 -0.82; Ti -0.32 2.10 -1.52; Ti -0.32 -2.10 -1.52; Si 0.50 0.00 2.68; Si 0.55 0.00 -2.93; Ti -2.26 0.00 2.33; Si 1.98 2.56 -0.23; Si 1.98 -2.56 -0.23"}, "path": {"about": "These hops can be repeated without end, with any steps between forms that differ by under 0.35 Å, which are taken to have no barrier and aren't listed. Energies here are r²SCAN's with the quicker settings, which can be 0.1 eV or more off, over form A, which is the lowest. A form with no energy wasn't fully relaxed in DFT, and its shape may be a learned potential's.", "forms": {"A": {"energy, eV": 0.0, "form": "The guest lies 2.26 Å from the nearest site, which is one of Ti.", "guest's nearest atoms' distances, Å": {"Ti": [2.47, 2.47, 2.47, 2.47, 2.47, 2.47]}}}, "hops": [{"from": "A", "to": "A", "in which": "the guest moves 2.56 Å", "top, eV": 2.16}]}, "notes_on_the_results": {"doubts": ["At a limiting saddle it's mostly the host's atoms that move, so its prefactor assumes a quantum of 20 meV for them."]}, "run_times": ["a perfect crystal, relaxed in r²SCAN in VASP, 4 runs (2 to 16 atoms): 74 to 978 s each on 32 vCPUs (AMD EPYC, Intel Xeon).", "a perfect crystal, relaxed in PBEsol in VASP, 3 runs (2 to 16 atoms): 35 to 605 s each on 32 vCPUs (AMD EPYC).", "a perfect crystal, relaxed in RPBE in VASP, 3 runs (2 to 16 atoms): 33 to 702 s each on 32 vCPUs (AMD EPYC, Intel Xeon).", "a perfect crystal, relaxed in r²SCAN+rVV10 in VASP, 3 runs (2 to 16 atoms): 77 to 1,237 s each on 32 vCPUs (AMD EPYC).", "a reference gas, relaxed in r²SCAN in VASP, with its vibrations (1 atoms): 55 s on 16 vCPUs (AMD EPYC).", "a reference gas, relaxed in PBEsol in VASP, with its vibrations (1 atoms): 25 s on 16 vCPUs (Intel Xeon).", "a reference gas, relaxed in RPBE in VASP, with its vibrations (1 atoms): 31 s on 16 vCPUs (AMD EPYC).", "a reference gas, relaxed in r²SCAN+rVV10 in VASP, with its vibrations (1 atoms): 80 s on 16 vCPUs (Intel Xeon).", "single points in r²SCAN and r²SCAN+rVV10 in VASP, with Bader charges by critic2, and r²SCAN's levels on the fine mesh, 4 runs (144 to 145 atoms): 5,130 to 8,708 s each on 32 vCPUs (AMD EPYC).", "a PBEsol single point in VASP, on the coarse mesh, 4 runs (144 to 145 atoms): 1,347 to 2,103 s each on 16 vCPUs (AMD EPYC, Intel Xeon).", "a RPBE single point in VASP, on the coarse mesh, 4 runs (144 to 145 atoms): 1,624 to 2,042 s each on 16 vCPUs (AMD EPYC, Intel Xeon).", "a search for forms and paths with the learned potential PET-OMat-S 1.0, which only proposes structures (145 atoms): 866 s on 8 vCPUs (AMD EPYC).", "a search for forms and paths with the learned potential PET-MAD-S 1.6, which only proposes structures (145 atoms): 1,413 s on 8 vCPUs (AMD EPYC).", "the choice of the next runs, with any further paths from the learned potential PET-OMat-S 1.0, 5 runs: 2 to 4 s each on 4 vCPUs (AMD EPYC, Intel Xeon).", "a r²SCAN single point in VASP, to screen a proposed structure, 15 runs (145 atoms): 878 to 2,732 s each on 16 vCPUs (AMD EPYC, Intel Xeon).", "a r²SCAN relaxation in VASP, with the guest's force constants (145 atoms): 4,505 s on 32 vCPUs (AMD EPYC).", "a r²SCAN search for a saddle in VASP, with the guest's force constants and a descent to its ends, 4 runs (145 atoms): 1,855 to 18,792 s each on 32 vCPUs (AMD EPYC, Intel Xeon).", "PBEsol single points in VASP, with and without spin, 2 runs (145 atoms): 3,135 to 3,883 s each on 16 vCPUs (AMD EPYC)."]}